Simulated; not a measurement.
{"material": "Pc Ag₂ZnSiO₄(010) on I4₁/a BaWO₄(101)", "family": "junctions of semiconductors and insulators", "design": {"substrate": "BaWO4", "film": "Ag2ZnSiO4", "fit": 1}, "method": "One abrupt interface between two stoichiometric slabs in vacuum, at 0 K, with the film strained to the substrate. Indices are on the axes of each space group's standard setting. Each crystal was relaxed beforehand in r²SCAN+rVV10 in VASP. The learned potential PET-MAD ranked its faces and endings, and with D3 chose the arrangement, and but for magnetic metals and some other magnets set the film's thinning and inner displacements and each slab's far face, which DFT holds as they are. r²SCAN+rVV10 in our DFT code (PAW, 480 eV, dipole correction) relaxed up to 6 Å on each side of the interface, and the same atoms of each slab alone, for up to three pairs of endings. The values are those of the pair with the highest work of separation less the cost of its two cuts, which is the potential's less what the bare slabs gain in DFT. Band edges are those of the unstrained bulk crystals in HSE06, plus any spin–orbit shift from r²SCAN in VASP, lined up by the atoms' potentials in each slab's middle, and followed to the interface along any field there.", "check_against_measurements": {"summary": "The valence offsets were compared with published measurements on 103 pairs, whatever face was measured, and the conduction offsets on 40, many of them derived from measured gaps. They were 0.91 and 0.93 eV off (root mean square). Half of the valence offsets were within 0.38 eV, but 19 missed by over 1 eV, and the worst by 3.9 eV. Sorted afterwards, those with a face that is said to be made neutral by a partly filled plane, or with a warning of a field, did no better than predicting no change, and those with a gap of over 6 eV were about 1.2 eV off. The work and the dipole are unchecked. About a fifth of the library was added after this comparison: most of its magnets, ordered alloys and semimetals, every crystal of over 24 atoms, and those with Pr, Nd or a noble gas.", "properties": {"valence offset": {"bar": "missed, with a mean error in a change of 0.92 eV, against a bar of 0.35 and 1.76 for predicting no change", "least_change_taken_as_resolved": "0.95 eV"}, "conduction offset": {"bar": "missed, with a mean error in a change of 0.70 eV, against a bar of 0.35 and 1.42 for predicting no change", "least_change_taken_as_resolved": "0.95 eV"}}}, "known_limit": "Our DFT code often warns that a k-mesh, which is shifted off Γ, lacks the crystal's symmetry. For 107 bulk crystals with that warning, the HSE06 gaps were within 0.1 eV of VASP's. Its effect on the slabs is untested.", "warnings": ["Nothing tests how far the two crystals would react in time, or whether this interface could be grown. Other faces, endings or oxygen contents can give very different values."], "substrate": {"formula": "BaWO4", "space_group": "I4_1/a", "lattice_lengths_A": [5.609, 5.609, 12.56], "face": "(101)", "cells_in_the_ending": 1, "outer_planes_before_relaxing": "BaO, O at 0.5 Å, O at 1.0 Å, WO at 1.4 Å", "on_the_relaxed_bare_face": "each element's outermost atom lies at a depth of 0.0 Å for O, 0.1 Å for Ba and 1.1 Å for W", "hse06_gap_eV": 6.22, "r2scan_rvv10_gap_without_spin_orbit_coupling_eV": 5.19, "spin_orbit_coupling_included": true, "bare_ionisation_energy_eV": 6.62, "bare_electron_affinity_eV": 0.41}, "film": {"formula": "Ag2ZnSiO4", "space_group": "Pc", "lattice_lengths_A": [5.418, 5.459, 8.739], "face": "(010)", "cells_in_the_ending": 1, "outer_planes_before_relaxing": "AgZnO, O at 0.3 Å, AgSiO at 0.8 Å, O at 1.4 Å", "on_the_relaxed_bare_face": "each element's outermost atom lies at a depth of 0.0 Å for O, 0.4 Å for Ag, 0.6 Å for Zn and 0.8 Å for Si", "note": "The lattice lengths are the unstrained crystal's, and the bare levels the strained film's.", "hse06_gap_eV": 2.18, "r2scan_rvv10_gap_without_spin_orbit_coupling_eV": 0.99, "spin_orbit_coupling_included": true, "bare_ionisation_energy_eV": 6.94, "bare_electron_affinity_eV": 4.76}, "fit": "2 cells of Ag₂ZnSiO₄(010) on 2 of BaWO₄(101), with [100] along [010], in 77.2 Å² and 256 atoms; the film is strained by +3.7% and −1.1% in the plane and −1.4% along its normal", "values": {"valence_offset_eV": 1.69, "conduction_offset_eV": -2.34, "work_of_separation_J_per_m2": 0.79, "shortest_distance_across_A": 2.05, "interface_dipole_eV": 2.01, "alignment": "straddling (type I), with the lower conduction edge in Ag₂ZnSiO₄ and the higher valence edge in Ag₂ZnSiO₄"}, "standard_errors": {}, "definitions": {"valence_offset_eV": "The film's valence edge less the substrate's.", "conduction_offset_eV": "The film's conduction edge less the substrate's.", "work_of_separation_J_per_m2": "The energy to part the interface into two relaxed slabs, with the film still strained.", "shortest_distance_across_A": "The shortest distance between an atom of the substrate and one of the film.", "interface_dipole_eV": "How far joining raises the film's levels against the substrate's, from where a common vacuum level puts them."}, "search": ["the learned potential PET-MAD, with D3's dispersion, relaxed 32 placings, and has a work of separation of 0.79 J/m² for this one", "BaWO₄ ends, before relaxing and in one cell of its face, in BaO, O at 0.5 Å, O at 1.0 Å, WO at 1.4 Å", "Ag₂ZnSiO₄ ends, before relaxing and in one cell of its face, in AgZnO, O at 0.3 Å, AgSiO at 0.8 Å, O at 1.4 Å"], "other_endings": [], "bonding": "shortest distance across 2.05 Å (Zn–O, the film's atom first); contacts within 1.17 times their covalent radii and 0.7 Å of both atoms' shortest: Zn–O 2.6 per nm² at 2.05–2.10 Å, O–Ba 5.2 per nm² at 2.61–2.85 Å, Si–Ba 2.6 per nm² at 3.12–3.21 Å, Ag–Ba 1.3 per nm² at 3.32 Å", "structure": {"cell_A": [[5.609, 0.0, 0.0], [0.0, 13.756, 0.0], [0.0, 0.0, 60.48]], "symbols": "Ba O O O W O O W O O O Ba Ba O O O W O O W O O O Ba Ba O O O W O O W O O O Ba Ba O O O W O O W O O O Ba Ba O O O W O O W O O O Ba Ba O O O W O O W O O O Ba Ba O O O W O O W O O O Ba Ba O O O W O O W O O O Ba O Zn Ag O O Ag Si O O Si Ag O O Ag Zn O O Zn Ag O O Ag Si O O Si Ag O O Ag Zn O O Zn Ag O O Ag Si O O Si Ag O O Ag Zn O O Zn Ag O O Ag Si O O Si Ag O O Ag Zn O O Zn Ag O O Ag Si O O Si Ag O O Ag Zn O O Zn Ag O O Ag Si O O Si Ag O O Ag Zn O O Zn Ag O O Ag Si O O Si Ag O O Ag Zn O O Zn Ag O O Ag Si O O Si Ag O O Ag Zn O O Zn Ag O O Ag Si O O Si Ag O O Ag Zn O O Zn Ag O O Ag Si O O Si Ag O O Ag Zn O", "substrate_atoms": 96, "positions_from_the_learned_potential_A": [[2.88, 1.78, 7.28], [1.74, 6.6, 7.16], [3.43, 4.28, 7.5], [0.66, 3.11, 8.06], [2.85, 5.77, 8.27], [1.44, 13.74, 8.53], [4.27, 1.68, 9.47], [5.61, 2.86, 9.67], [2.08, 5.41, 9.85], [4.91, 4.32, 10.43], [1.31, 2.25, 10.72], [2.81, 13.74, 10.94], [2.8, 4.03, 12.23], [4.31, 1.78, 12.44], [3.52, 6.6, 12.73], [0.72, 5.56, 13.2], [0.0, 1.16, 13.51], [1.3, 2.37, 13.75], [4.31, 3.97, 14.54], [0.0, 5.17, 14.79], [4.89, 0.78, 15.1], [4.89, 6.61, 15.56], [1.3, 4.55, 15.85], [2.8, 2.3, 16.07], [2.8, 6.31, 17.35], [4.31, 4.07, 17.57], [0.72, 2.01, 17.85], [3.52, 0.96, 18.32], [0.0, 3.45, 18.63], [1.3, 4.65, 18.88], [4.31, 6.25, 19.66], [2.8, 0.58, 19.91], [4.89, 3.06, 20.22], [2.09, 2.02, 20.68], [1.3, 6.84, 20.97], [2.8, 4.59, 21.19], [0.07, 1.76, 22.47], [4.0, 6.26, 22.96], [0.7, 4.36, 23.03], [3.78, 3.37, 23.72], [5.43, 5.68, 23.87], [4.22, 0.07, 23.95], [1.75, 1.66, 24.82], [3.02, 2.84, 25.25], [5.0, 5.46, 25.59], [2.22, 4.21, 26.0], [4.25, 2.15, 26.39], [0.29, 13.63, 26.12], [0.08, 8.66, 7.28], [4.54, 13.47, 7.16], [0.62, 11.16, 7.5], [3.47, 9.98, 8.06], [0.04, 12.64, 8.27], [4.25, 6.87, 8.53], [1.47, 8.56, 9.47], [2.8, 9.73, 9.67], [4.88, 12.29, 9.85], [2.1, 11.19, 10.43], [4.11, 9.12, 10.72], [0.0, 6.86, 10.94], [0.0, 10.91, 12.23], [1.51, 8.66, 12.44], [0.72, 13.47, 12.73], [3.52, 12.43, 13.2], [2.8, 8.04, 13.51], [4.1, 9.24, 13.75], [1.51, 10.84, 14.54], [2.8, 12.05, 14.79], [2.09, 7.65, 15.1], [2.09, 13.49, 15.56], [4.1, 11.43, 15.85], [0.0, 9.18, 16.07], [0.0, 13.19, 17.35], [1.51, 10.95, 17.57], [3.52, 8.88, 17.85], [0.72, 7.84, 18.32], [2.8, 10.33, 18.63], [4.1, 11.53, 18.88], [1.51, 13.13, 19.66], [0.0, 7.46, 19.91], [2.09, 9.94, 20.22], [4.89, 8.9, 20.68], [4.1, 13.72, 20.97], [0.0, 11.47, 21.19], [2.68, 8.63, 22.46], [1.55, 13.29, 22.63], [3.54, 11.19, 22.84], [0.6, 9.98, 23.76], [2.9, 12.65, 23.63], [0.96, 7.03, 23.93], [3.76, 8.84, 24.86], [5.24, 9.75, 25.23], [2.19, 12.19, 25.16], [4.79, 11.29, 25.96], [0.42, 8.83, 26.58], [2.49, 6.85, 26.07], [5.2, 9.18, 53.32], [1.77, 12.04, 52.74], [1.78, 8.89, 52.96], [5.55, 11.87, 53.07], [3.12, 10.75, 52.77], [4.78, 0.22, 52.77], [4.74, 10.53, 52.56], [2.38, 13.71, 52.05], [5.08, 10.4, 50.93], [1.99, 0.23, 50.47], [1.83, 10.44, 50.35], [0.41, 0.54, 50.29], [2.86, 1.5, 49.94], [4.72, 12.46, 49.9], [4.76, 8.82, 49.87], [2.36, 12.61, 49.66], [5.19, 9.22, 48.0], [1.94, 12.21, 47.79], [1.91, 8.89, 47.74], [0.02, 11.83, 47.69], [3.17, 10.81, 47.26], [4.76, 0.2, 47.19], [4.78, 10.55, 47.13], [2.4, 13.73, 46.68], [5.2, 10.29, 45.57], [1.97, 0.23, 45.12], [1.95, 10.51, 45.06], [0.37, 0.5, 44.99], [2.82, 1.51, 44.55], [4.72, 12.32, 44.51], [4.74, 8.77, 44.46], [2.38, 12.66, 44.25], [5.19, 9.22, 42.61], [1.94, 12.21, 42.41], [1.91, 8.89, 42.36], [0.02, 11.83, 42.31], [3.17, 10.81, 41.87], [4.76, 0.2, 41.8], [4.78, 10.55, 41.75], [2.4, 13.73, 41.29], [5.2, 10.29, 40.19], [1.97, 0.23, 39.73], [1.95, 10.51, 39.68], [0.37, 0.5, 39.61], [2.82, 1.51, 39.17], [4.72, 12.32, 39.12], [4.74, 8.77, 39.08], [2.38, 12.66, 38.87], [5.19, 9.22, 37.23], [1.94, 12.21, 37.02], [1.91, 8.89, 36.98], [0.02, 11.83, 36.93], [3.17, 10.81, 36.49], [4.76, 0.2, 36.42], [4.78, 10.55, 36.36], [2.4, 13.73, 35.91], [5.2, 10.29, 34.81], [1.97, 0.23, 34.35], [1.95, 10.51, 34.29], [0.37, 0.5, 34.23], [2.82, 1.51, 33.79], [4.72, 12.32, 33.74], [4.74, 8.77, 33.69], [2.38, 12.66, 33.49], [5.1, 9.21, 31.81], [1.87, 12.21, 31.65], [1.81, 9.11, 31.7], [5.56, 11.84, 31.55], [3.14, 10.87, 31.02], [4.47, 0.16, 31.05], [4.74, 10.56, 30.95], [2.02, 0.09, 30.63], [5.22, 10.34, 29.39], [1.6, 0.29, 29.07], [1.93, 10.44, 28.67], [5.58, 0.47, 28.79], [2.37, 1.63, 28.53], [4.12, 12.14, 28.5], [5.02, 8.67, 28.4], [2.02, 12.76, 28.16], [5.2, 2.31, 53.32], [1.77, 5.16, 52.74], [1.78, 2.01, 52.96], [5.55, 4.99, 53.07], [3.12, 3.87, 52.77], [4.78, 7.1, 52.77], [4.74, 3.65, 52.56], [2.38, 6.84, 52.05], [5.08, 3.53, 50.93], [1.99, 7.11, 50.47], [1.83, 3.56, 50.35], [0.41, 7.42, 50.29], [2.86, 8.38, 49.94], [4.72, 5.58, 49.9], [4.76, 1.94, 49.87], [2.36, 5.73, 49.66], [5.19, 2.34, 48.0], [1.94, 5.33, 47.79], [1.91, 2.01, 47.74], [0.02, 4.95, 47.69], [3.17, 3.94, 47.26], [4.76, 7.07, 47.19], [4.78, 3.67, 47.13], [2.4, 6.86, 46.68], [5.2, 3.42, 45.57], [1.97, 7.11, 45.12], [1.95, 3.63, 45.06], [0.37, 7.37, 44.99], [2.82, 8.39, 44.55], [4.72, 5.45, 44.51], [4.74, 1.89, 44.46], [2.38, 5.78, 44.25], [5.19, 2.34, 42.61], [1.94, 5.33, 42.41], [1.91, 2.01, 42.36], [0.02, 4.95, 42.31], [3.17, 3.94, 41.87], [4.76, 7.07, 41.8], [4.78, 3.67, 41.75], [2.4, 6.86, 41.29], [5.2, 3.42, 40.19], [1.97, 7.11, 39.73], [1.95, 3.63, 39.68], [0.37, 7.37, 39.61], [2.82, 8.39, 39.17], [4.72, 5.45, 39.12], [4.74, 1.89, 39.08], [2.38, 5.78, 38.87], [5.19, 2.34, 37.23], [1.94, 5.33, 37.02], [1.91, 2.01, 36.98], [0.02, 4.95, 36.93], [3.17, 3.94, 36.49], [4.76, 7.07, 36.42], [4.78, 3.67, 36.36], [2.4, 6.86, 35.91], [5.2, 3.42, 34.81], [1.97, 7.11, 34.35], [1.95, 3.63, 34.29], [0.37, 7.37, 34.23], [2.82, 8.39, 33.79], [4.72, 5.45, 33.74], [4.74, 1.89, 33.69], [2.38, 5.78, 33.49], [5.15, 2.28, 31.81], [2.0, 5.4, 31.62], [1.89, 2.2, 31.62], [0.12, 4.89, 31.48], [3.22, 3.98, 31.22], [4.92, 6.99, 31.13], [4.79, 3.65, 30.97], [2.55, 7.08, 30.79], [5.07, 3.39, 29.37], [2.26, 7.15, 29.19], [1.81, 3.83, 28.78], [0.64, 7.29, 28.95], [3.07, 8.38, 28.44], [5.06, 5.37, 28.11], [4.28, 1.92, 28.41], [2.76, 5.8, 28.45]], "relaxed_positions_A": [[2.88, 1.78, 7.28], [1.74, 6.6, 7.16], [3.43, 4.28, 7.5], [0.66, 3.11, 8.06], [2.85, 5.77, 8.27], [1.44, 13.74, 8.53], [4.27, 1.68, 9.47], [5.61, 2.86, 9.67], [2.08, 5.41, 9.85], [4.91, 4.32, 10.43], [1.31, 2.25, 10.72], [2.81, 13.74, 10.94], [2.8, 4.03, 12.23], [4.31, 1.78, 12.44], [3.52, 6.6, 12.73], [0.72, 5.56, 13.2], [0.0, 1.16, 13.51], [1.3, 2.37, 13.75], [4.31, 3.97, 14.54], [0.0, 5.17, 14.79], [4.89, 0.78, 15.1], [4.89, 6.61, 15.56], [1.3, 4.55, 15.85], [2.8, 2.3, 16.07], [2.8, 6.31, 17.35], [4.31, 4.07, 17.57], [0.72, 2.01, 17.85], [3.52, 0.96, 18.32], [0.0, 3.45, 18.63], [1.3, 4.65, 18.88], [4.31, 6.25, 19.66], [2.8, 0.58, 19.91], [4.89, 3.06, 20.22], [2.09, 2.02, 20.68], [1.3, 6.84, 20.97], [2.8, 4.59, 21.19], [0.06, 1.77, 22.5], [4.03, 6.28, 22.91], [0.71, 4.36, 23.02], [3.76, 3.37, 23.67], [5.45, 5.69, 23.84], [4.2, 0.09, 23.95], [1.74, 1.66, 24.78], [3.01, 2.84, 25.2], [4.98, 5.45, 25.55], [2.2, 4.2, 25.94], [4.24, 2.15, 26.34], [0.29, 13.67, 26.11], [0.08, 8.66, 7.28], [4.54, 13.47, 7.16], [0.62, 11.16, 7.5], [3.47, 9.98, 8.06], [0.04, 12.64, 8.27], [4.25, 6.87, 8.53], [1.47, 8.56, 9.47], [2.8, 9.73, 9.67], [4.88, 12.29, 9.85], [2.1, 11.19, 10.43], [4.11, 9.12, 10.72], [0.0, 6.86, 10.94], [0.0, 10.91, 12.23], [1.51, 8.66, 12.44], [0.72, 13.47, 12.73], [3.52, 12.43, 13.2], [2.8, 8.04, 13.51], [4.1, 9.24, 13.75], [1.51, 10.84, 14.54], [2.8, 12.05, 14.79], [2.09, 7.65, 15.1], [2.09, 13.49, 15.56], [4.1, 11.43, 15.85], [0.0, 9.18, 16.07], [0.0, 13.19, 17.35], [1.51, 10.95, 17.57], [3.52, 8.88, 17.85], [0.72, 7.84, 18.32], [2.8, 10.33, 18.63], [4.1, 11.53, 18.88], [1.51, 13.13, 19.66], [0.0, 7.46, 19.91], [2.09, 9.94, 20.22], [4.89, 8.9, 20.68], [4.1, 13.72, 20.97], [0.0, 11.47, 21.19], [2.68, 8.64, 22.47], [1.56, 13.3, 22.61], [3.53, 11.2, 22.83], [0.6, 9.97, 23.71], [2.89, 12.66, 23.63], [0.99, 7.04, 23.93], [3.78, 8.84, 24.86], [5.25, 9.78, 25.2], [2.16, 12.19, 25.15], [4.78, 11.33, 25.88], [0.45, 8.88, 26.55], [2.51, 6.83, 26.07], [5.21, 9.19, 53.28], [1.78, 12.05, 52.7], [1.78, 8.9, 52.92], [5.55, 11.87, 53.04], [3.13, 10.75, 52.73], [4.79, 0.23, 52.73], [4.74, 10.53, 52.52], [2.38, 13.72, 52.01], [5.09, 10.41, 50.9], [1.99, 0.24, 50.43], [1.83, 10.45, 50.31], [0.41, 0.55, 50.25], [2.87, 1.51, 49.9], [4.72, 12.46, 49.87], [4.77, 8.83, 49.83], [2.37, 12.62, 49.62], [5.2, 9.23, 47.96], [1.94, 12.22, 47.75], [1.92, 8.89, 47.71], [0.03, 11.84, 47.66], [3.18, 10.82, 47.22], [4.77, 0.2, 47.15], [4.78, 10.56, 47.09], [2.41, 13.74, 46.64], [5.21, 10.3, 45.53], [1.98, 0.24, 45.08], [1.96, 10.52, 45.02], [0.38, 0.5, 44.95], [2.83, 1.52, 44.51], [4.72, 12.33, 44.47], [4.75, 8.78, 44.42], [2.39, 12.66, 44.22], [5.2, 9.23, 42.57], [1.94, 12.22, 42.37], [1.92, 8.89, 42.32], [0.03, 11.84, 42.27], [3.18, 10.82, 41.83], [4.77, 0.2, 41.77], [4.78, 10.56, 41.71], [2.41, 13.74, 41.26], [5.21, 10.3, 40.15], [1.98, 0.24, 39.7], [1.96, 10.52, 39.64], [0.38, 0.5, 39.57], [2.83, 1.52, 39.13], [4.72, 12.33, 39.09], [4.75, 8.78, 39.04], [2.39, 12.66, 38.83], [5.2, 9.23, 37.19], [1.94, 12.22, 36.99], [1.92, 8.89, 36.94], [0.03, 11.84, 36.89], [3.18, 10.82, 36.45], [4.77, 0.2, 36.38], [4.78, 10.56, 36.33], [2.41, 13.74, 35.87], [5.21, 10.3, 34.77], [1.98, 0.24, 34.31], [1.96, 10.52, 34.26], [0.38, 0.5, 34.19], [2.83, 1.52, 33.75], [4.72, 12.33, 33.7], [4.75, 8.78, 33.66], [2.39, 12.66, 33.45], [5.1, 9.21, 31.76], [1.87, 12.23, 31.61], [1.82, 9.11, 31.66], [5.56, 11.85, 31.51], [3.14, 10.88, 30.98], [4.45, 0.16, 31.03], [4.74, 10.57, 30.91], [2.0, 0.11, 30.6], [5.22, 10.35, 29.35], [1.57, 0.27, 29.03], [1.97, 10.4, 28.67], [5.54, 0.46, 28.76], [2.33, 1.59, 28.42], [4.1, 12.18, 28.46], [5.06, 8.68, 28.38], [1.96, 12.71, 28.16], [5.21, 2.31, 53.28], [1.78, 5.17, 52.7], [1.78, 2.02, 52.92], [5.55, 5.0, 53.04], [3.13, 3.88, 52.73], [4.79, 7.11, 52.73], [4.74, 3.66, 52.52], [2.38, 6.84, 52.01], [5.09, 3.53, 50.9], [1.99, 7.11, 50.43], [1.83, 3.57, 50.31], [0.41, 7.43, 50.25], [2.87, 8.39, 49.9], [4.72, 5.59, 49.87], [4.77, 1.95, 49.83], [2.37, 5.74, 49.62], [5.2, 2.35, 47.96], [1.94, 5.34, 47.75], [1.92, 2.02, 47.71], [0.03, 4.96, 47.66], [3.18, 3.94, 47.22], [4.77, 7.08, 47.15], [4.78, 3.68, 47.09], [2.41, 6.86, 46.64], [5.21, 3.42, 45.53], [1.98, 7.12, 45.08], [1.96, 3.64, 45.02], [0.38, 7.38, 44.95], [2.83, 8.4, 44.51], [4.72, 5.45, 44.47], [4.75, 1.9, 44.42], [2.39, 5.79, 44.22], [5.2, 2.35, 42.57], [1.94, 5.34, 42.37], [1.92, 2.02, 42.32], [0.03, 4.96, 42.27], [3.18, 3.94, 41.83], [4.77, 7.08, 41.77], [4.78, 3.68, 41.71], [2.41, 6.86, 41.26], [5.21, 3.42, 40.15], [1.98, 7.12, 39.7], [1.96, 3.64, 39.64], [0.38, 7.38, 39.57], [2.83, 8.4, 39.13], [4.72, 5.45, 39.09], [4.75, 1.9, 39.04], [2.39, 5.79, 38.83], [5.2, 2.35, 37.19], [1.94, 5.34, 36.99], [1.92, 2.02, 36.94], [0.03, 4.96, 36.89], [3.18, 3.94, 36.45], [4.77, 7.08, 36.38], [4.78, 3.68, 36.33], [2.41, 6.86, 35.87], [5.21, 3.42, 34.77], [1.98, 7.12, 34.31], [1.96, 3.64, 34.26], [0.38, 7.38, 34.19], [2.83, 8.4, 33.75], [4.72, 5.45, 33.7], [4.75, 1.9, 33.66], [2.39, 5.79, 33.45], [5.17, 2.28, 31.77], [2.0, 5.4, 31.59], [1.9, 2.22, 31.6], [0.12, 4.9, 31.42], [3.23, 3.98, 31.18], [4.92, 6.99, 31.12], [4.79, 3.64, 30.92], [2.56, 7.09, 30.76], [5.05, 3.37, 29.32], [2.29, 7.13, 29.17], [1.81, 3.81, 28.78], [0.68, 7.28, 28.88], [3.12, 8.35, 28.4], [5.09, 5.38, 28.12], [4.24, 1.91, 28.38], [2.79, 5.77, 28.44]], "largest_force_eV_per_A": 0.064}, "run_times": ["structure search with the learned potential PET-MAD and D3 (256 atoms): 1,537 s on 16 vCPUs (AMD EPYC).", "r²SCAN+rVV10 potentials and edges of a bulk crystal in our DFT code, 2 runs (12 to 16 atoms): 6 to 14 s each on 16 vCPUs (AMD EPYC, Intel Xeon).", "HSE06 band edges of a bulk crystal in our DFT code, 2 runs (12 to 16 atoms): 18 to 25 s each on 16 vCPUs (AMD EPYC, Intel Xeon).", "r²SCAN+rVV10 relaxation of a slab in our DFT code, 3 runs (96 to 256 atoms): 213 to 2,213 s each on 16 vCPUs (Intel Xeon).", "r²SCAN+rVV10 single point of a slab in our DFT code, 3 runs (96 to 256 atoms): 101 to 715 s each on 16 vCPUs (Intel Xeon)."]}